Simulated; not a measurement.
{"series": "Adsorption of the hydrides of group 15 on fluorinated monoclinic HfO₂(001), with 7.6 bridging F per nm²", "what_changes": "the element", "about": "These values are gathered from the members' own records, and the series may have further members that aren't given here. A pair of members is compared in the methods that have both. The methods disagree on it if two put it in opposite orders, each by more than any stated margin, and it's otherwise too close to tell if one is within that margin. Signs are counted likewise. A percentage is null where the mean size is within the margin. Agreement between methods doesn't show that they're right.", "quantities": [{"quantity": "adsorption energy, in eV", "methods_and_checks": ["Plane-wave PAW DFT, with one adsorbate in a periodic slab's cell. A learned potential proposed the poses, r²SCAN+rVV10 relaxed the best, and the other functionals took its lowest structure, which they relaxed again on metals and left as it was elsewhere, so another form may be lower in them. Each value is for the lowest structure found in which the adsorbate stays whole, counted from the clean slab and the free adsorbate, and is negative for binding. A member that reacted in every start, or in effect in its lowest structure, is missing. Reactions weren't searched for and no barrier was calculated, so a member with no remark on a lower product may be only metastable too. Members can also differ in their cell, as each one's coverage shows, and unlike surfaces in their slab's thickness and in how fully they're ended."], "members": [{"member": "NH3", "note": "0.9 per nm²; N bonded to the surface's Hf at 2.33 Å, hydrogen-bonded; counted from a metastable form of the clean slab; its class is unchecked against measurements", "r²SCAN+rVV10": -1.59, "rev-vdW-DF2": -1.44, "RPBE-D3": -1.34, "HSE06-D3": -1.53, "ωB97M-V": -1.59}, {"member": "PH3", "note": "0.9 per nm²; P bonded to the surface's Hf at 2.83 Å; counted from a metastable form of the clean slab; its class is unchecked against measurements", "r²SCAN+rVV10": -0.87, "rev-vdW-DF2": -0.76, "RPBE-D3": -0.7, "HSE06-D3": -0.93, "ωB97M-V": -0.86}, {"member": "AsH3", "note": "0.9 per nm²; As bonded to the surface's Hf at 2.94 Å; counted from a metastable form of the clean slab; its class is unchecked against measurements", "r²SCAN+rVV10": -0.74, "rev-vdW-DF2": -0.61, "RPBE-D3": -0.59, "HSE06-D3": -0.83, "ωB97M-V": -0.76}], "agreement": {"margin": 0.05, "all methods": {"on_each_member's_sign": {"agree": 3, "disagree": 0}, "on_each_pair's_order": {"agree": 3, "disagree": 0}}, "rev-vdW-DF2 against r²SCAN+rVV10": {"on_each_member's_sign": {"agree": 3, "disagree": 0}, "on_each_pair's_order": {"agree": 3, "disagree": 0}, "mean_difference": 0.13, "mean_absolute_difference_as_percent_of_the_mean_size": 12.2, "mean_absolute_difference_in_changes_between_members_as_percent_of_their_mean_size": 4.7}, "RPBE-D3 against r²SCAN+rVV10": {"on_each_member's_sign": {"agree": 3, "disagree": 0}, "on_each_pair's_order": {"agree": 3, "disagree": 0}, "mean_difference": 0.19, "mean_absolute_difference_as_percent_of_the_mean_size": 17.8, "mean_absolute_difference_in_changes_between_members_as_percent_of_their_mean_size": 11.8}, "HSE06-D3 against r²SCAN+rVV10": {"on_each_member's_sign": {"agree": 3, "disagree": 0}, "on_each_pair's_order": {"agree": 3, "disagree": 0}, "mean_difference": -0.03, "mean_absolute_difference_as_percent_of_the_mean_size": 6.6, "mean_absolute_difference_in_changes_between_members_as_percent_of_their_mean_size": 17.6}, "ωB97M-V against r²SCAN+rVV10": {"on_each_member's_sign": {"agree": 3, "disagree": 0}, "on_each_pair's_order": {"agree": 3, "disagree": 0}, "mean_difference": -0.00333, "mean_absolute_difference_as_percent_of_the_mean_size": 0.9, "mean_absolute_difference_in_changes_between_members_as_percent_of_their_mean_size": 3.5}}}]}